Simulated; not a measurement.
{"property": "binding of a point defect to a dislocation", "host": "Al", "host_structure": "fcc", "dislocation": "1/2⟨110⟩ edge dislocation", "burgers_vector": "1/2⟨110⟩, 2.84 Å long", "line": "⟨112⟩", "glide_plane": "{111}", "defect": "Au in place of Al", "series": ["Substitutes for Al, and its vacancy, at the 1/2⟨110⟩ edge dislocation in Al, by defect", "Au in place of Al at the dislocations of Al, by dislocation", "Substitutional Au at the 1/2⟨110⟩ edge dislocation in fcc elements, by host"], "definition": "The defect's energy in the perfect crystal less that at its best place found at the core, each over the same cell without it, so that a positive value means attraction. The defect is defined by the atoms added and removed, and may take any shape.", "cell": "A periodic cell of 744 atoms, 9.8 Å long along the line, has two straight dislocations of opposite sign. Each lies 25 Å from the nearest other, and the cell was strained to cancel its mean normal stresses across the line, which leaves shear stresses of up to 0.4 GPa. Like dislocations repeat every 44 Å on a glide plane, which makes a split or spread core narrower than a lone one. One dislocation takes the defect.", "method": "Plane-wave PAW DFT in our DFT code, at 0 K, with no vibrations or spin–orbit coupling. Every run has a cutoff of 330 eV (the middle of its fade, and below the program's default for many elements) and Gaussian smearing of 0.25 eV. PBEsol relaxed the structures, at its own lattice. The values in r²SCAN and RPBE are single points on those, scaled to each one's own volume. Each supercell's energy follows our DFT code's search for lower electronic states, magnetic ones included. The reference is a perfect supercell of 288 atoms with the same length along the line. Forces are under 0.02 eV/Å, with the atoms over 11 Å across the line from the defect held, on a 1×1×2 k-mesh that is shifted by a quarter step. Half-shifted meshes of 2×2×7 and 3×3×7 in the two cells, run from the same moments with no new search, change PBEsol's binding by -0.03 eV, which is added to each method's value. They also decide between places within 0.08 eV.", "search": "At the core the learned potential PET-MAD made 45 relaxations, from unlike sites and from random leaps. DFT relaxed 5 structures: the lowest of those and some sites picked for their strain or bonding. The perfect crystal was searched likewise, with 1 in DFT.", "known_errors": "This kind of calculation narrowly missed its check against measurements. r²SCAN gave 9 of 13 bindings within a factor of 1.5 (median error 18%), while H in Al, N in Fe, O in Ta and Ag in Al were 36 to 70% too weak. Differences between like cases had 13 of 16 signs right, but a median error of 53%, where 50% was allowed. That covers only the hosts Al, Fe, Ni, Cu, Ag, Ta and W. In a test with embedded-atom potentials, this cell bound a vacancy 16% more strongly in Al and 26% more strongly in Cu than a cell over twice as wide. In 5 DFT repeats, a line at least half as long again changed the binding by 0.015 eV (3%) on average. In 11 random cases, a search twice as wide and from another seed changed none by over 0.03 eV (3%). On nine bindings in Al, Cu, Mo and W, eight of them in smaller cells, r²SCAN in VASP differed by 0.012 eV (2%) on average, and by at most 0.035 eV (9%). On 27 in Al, Nb and Ta it differed by 0.029 eV (4%) on average, and most for Fe, whose moments differed too: by 0.12 eV (14%) in Ta, and by 0.23 eV in Nb, where our DFT code found no binding. In 58 tests of r²SCAN, PBEsol and RPBE on small cells, these settings gave forces within 0.5% of those at 600 eV with the default cores.", "binding_energy_eV": {"PBEsol": 0.14, "r²SCAN": 0.14, "RPBE": 0.12}, "agreement": "All find attraction. They span 0.02 eV, or 15% of their mean size.", "by_place": {"about": "PBEsol's binding at each unlike place that it relaxed, on the relaxations' mesh, plus the finer meshes' change of the best place's binding. So the other rows can be 0.1 eV off.", "columns": ["x from the core's middle (Å)", "y", "the clean site's volume (% over the crystal's)", "nearest atoms", "binding (eV)"], "rows": [[3.2, -1.1, -2.0, "11 Al at 2.66–2.90 Å", 0.14], [4.6, -1.0, -1.9, "11 Al at 2.67–2.90 Å", 0.13], [-2.8, 1.5, 8.0, "9 Al at 2.66–2.90 Å", 0.04], [3.4, -12.7, 0.0, "12 Al at 2.82–2.87 Å", 0.01, "between the dislocations"], [3.3, -3.4, -2.4, "12 Al at 2.72–3.04 Å", 0.0]]}, "structures_in_PBEsol": {"about": "Of the main states. Atoms are given in Å from the guest, with z along the line, and at the core y normal to {111}. The crystal's nearest neighbours are 2.84 Å apart. A Löwdin charge depends on its basis, and suits only a comparison of the two places.", "clean_core": {"atoms_unlike_the_crystal's_by_common_neighbour_analysis_in_4.92_ang_of_line": {"hcp": 7, "other": 8}}, "at_the_core": {"ang_from_the_core's_middle": 3.4, "side": "the extra half-plane's (compressed)", "clean_site's_Voronoi_volume_percent_over_the_crystal's": -2.0, "nearest_atoms": "11 Al at 2.66–2.90 Å", "ang_off_its_site": 0.07, "host_atoms_that_moved_over_0.3_bonds": 0, "Lowdin_charge_e": 0.77, "moment_added_to_the_cell_muB": 0.0, "atoms": ["Au 0.00 0.00 0.00", "Al -2.65 0.11 -0.11", "Al 2.66 0.18 0.08", "Al -1.33 0.06 2.37", "Al 0.61 2.42 1.11", "Al 1.32 0.11 -2.41", "Al -1.31 -2.34 -0.77", "Al 1.43 -2.28 -0.74", "Al 1.35 0.06 2.52", "Al -0.99 2.42 -1.23", "Al -1.34 0.04 -2.56", "Al 0.06 -2.33 1.72", "Al 2.20 2.53 -1.43", "Al -2.61 2.46 1.30", "Al -2.67 -2.33 1.68", "Al 0.06 -2.31 -3.22", "Al 2.80 -2.21 1.74"]}, "in_the_perfect_crystal": {"nearest_atoms": "12 Al at 2.84 Å", "ang_off_its_site": 0.0, "host_atoms_that_moved_over_0.3_bonds": 0, "Lowdin_charge_e": 0.76, "moment_added_to_the_cell_muB": 0.0, "atoms": ["Au 0.00 0.00 0.00", "Al 1.42 0.00 2.46", "Al -1.42 0.00 -2.46", "Al 2.84 0.00 0.00", "Al 1.42 2.32 0.82", "Al 1.42 0.00 -2.46", "Al -1.42 -2.32 -0.82", "Al -1.42 0.00 2.46", "Al 0.00 2.32 -1.64", "Al -2.84 0.00 0.00", "Al 1.42 -2.32 -0.82", "Al 0.00 -2.32 1.64", "Al -1.42 2.32 0.82", "Al 2.84 -2.32 1.64", "Al -2.84 2.32 -1.64", "Al 2.84 2.32 -1.64", "Al -2.85 -2.32 1.64", "Al 0.00 -2.32 -3.29", "Al 0.00 2.32 3.29"]}}, "run_times": ["PBEsol relaxation of the host alone in the dipole's cell, with a search for lower electronic states, in our DFT code (744 atoms): 41 s on one H100.", "a search of a defect's sites and shapes, with the learned potential PET-MAD, 2 runs (288 to 744 atoms): 98 to 174 s each on 16 vCPUs (AMD EPYC).", "PBEsol relaxation of the defect in the dipole's cell, with a search for lower electronic states, in our DFT code, 5 runs (744 atoms): 45 to 47 s each on one H100.", "PBEsol single point of the host alone in the dipole's cell, on a finer mesh, in our DFT code (744 atoms): 31 s on one H100.", "PBEsol single point of the defect in the dipole's cell, on a finer mesh, in our DFT code, 2 runs (744 atoms): 34 s each on one H100.", "r²SCAN single point of the defect in the dipole's cell, with a search for lower electronic states, in our DFT code (744 atoms): 59 s on one H100.", "r²SCAN single point of the host alone in the dipole's cell, with a search for lower electronic states, in our DFT code (744 atoms): 47 s on one H100.", "RPBE single point of the defect in the dipole's cell, with a search for lower electronic states, in our DFT code (744 atoms): 35 s on one H100.", "RPBE single point of the host alone in the dipole's cell, with a search for lower electronic states, in our DFT code (744 atoms): 30 s on one H200.", "PBEsol relaxation of the host alone in the perfect supercell, with a search for lower electronic states, in our DFT code (288 atoms): 209 s on 8 vCPUs (AMD EPYC).", "PBEsol relaxation of the defect in the perfect supercell, with a search for lower electronic states, in our DFT code (288 atoms): 532 s on 8 vCPUs (Intel Xeon).", "PBEsol single point of the host alone in the perfect supercell, on a finer mesh, in our DFT code (288 atoms): 161 s on 32 vCPUs (AMD EPYC).", "PBEsol single point of the defect in the perfect supercell, on a finer mesh, in our DFT code (288 atoms): 1,041 s on 32 vCPUs (Intel Xeon).", "r²SCAN single point of the defect in the perfect supercell, with a search for lower electronic states, in our DFT code (288 atoms): 2,700 s on 8 vCPUs (Intel Xeon).", "r²SCAN single point of the host alone in the perfect supercell, with a search for lower electronic states, in our DFT code (288 atoms): 309 s on 8 vCPUs (AMD EPYC).", "RPBE single point of the defect in the perfect supercell, with a search for lower electronic states, in our DFT code (288 atoms): 1,739 s on 8 vCPUs (Intel Xeon).", "RPBE single point of the host alone in the perfect supercell, with a search for lower electronic states, in our DFT code (288 atoms): 231 s on 8 vCPUs (AMD EPYC)."]}